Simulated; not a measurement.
{"reaction": "OsO4 + BCl3 → OsO3(BCl2O)Cl", "what": "Addition in the gas: the B–Cl bond of BCl3 adds across Os=O, with Cl going to Os.", "about": "One reaction of two uncharged molecules in the gas. The first is a precursor for atomic layer or chemical vapour deposition, a fragment of one or the product of its earlier exchanges, and the other a co-reactant, etchant, by-product or radical that it may meet. Such reactions run where doses overlap, and are only analogues of those on a surface. The reaction was listed by rule, so the same pair may react faster in another way, and its molecules may never have been made. Each is taken as a monomer, though some, such as BH3 and many of Al's, dimerise. Formulas show which atoms are joined, and no multiple bonds.", "method": {"program": "PySCF 2.15.1, in Gaussian basis sets with density fitting. Elements beyond Kr have scalar-relativistic core potentials, and lighter ones no relativity.", "search": "The learned potential OrbMol-v2 searched each molecule's shapes, conformers and spins. It sought the path from random guesses with the bonds half made, and by drawing the free molecules together, and followed each saddle down on both sides. Isomers of one complex are taken to interconvert freely.", "structures": "The lowest few forms of each molecule and the lowest path's saddles were relaxed in ωB97X-D3(BJ), in def2-TZVP with def2-SVP on C and H. So were that path's intermediates, and the reactants' complex and the deepest one where the potential binds them by over 34 kJ/mol, in one whole spin. That functional also gave the harmonic vibrations (by finite differences), the dipoles, the Mayer bond orders and the Hirshfeld charges, whose free atoms are spherical, spin-restricted Hartree–Fock ones.", "energies": "Single points on those structures in def2-TZVPD, with no counterpoise correction. ωB97M-V is the main method, and each molecule has the spin that is lowest in it. Open shells are unrestricted, and so is a singlet saddle, pair's complex or molecule with a partly filled d shell, where ωB97X-D3(BJ) finds that lower. Those states were tested for stability only in that functional, from which the others start. The d⁰ molecules of Cr, Ru and Os were tested too, unless a doubt says otherwise, but are taken as open shells only where all four functionals prefer that by 8 kJ/mol or more, since exact exchange favours it. Other singlet molecules are restricted and untested. r²SCAN has no exact exchange, and usually puts barriers too low. Spin–orbit coupling is left out, but for the levels of free O, OH and halogen atoms, which are from separate first-order PBE0 runs in our DFT code.", "CCSD(T)": "On restricted Hartree–Fock orbitals with a frozen core, in def2-TZVPP, plus MP2's change on going to def2-QZVPP. It isn't extrapolated to a complete basis. Transition metals' outer s and p shells, and the d shells of Ga to Br and In to I, are correlated in these valence bases with no counterpoise correction, which overbinds their saddles and complexes (by up to 26 kJ/mol, or 39%, in a few tests in MP2).", "thermal_terms": "Ideal gases at 1 bar, of rigid rotors with unscaled harmonic vibrations, each in one conformer. The entropy of modes under about 100 cm⁻¹ is damped by Grimme's formula. All the methods share these terms."}, "known_errors": ["Against measurements on small molecules, ωB97M-V missed three of our five marks. Its reaction enthalpies are off by 7 kJ/mol on average (8%) in 27 cases with no transition metal, which passed, and by 20 (24%) in 14 with one, which missed. Its 16 rates of abstraction are off threefold on average, which passed. Its 12 other rates are off twentyfold, and their changes between like cases by 106%, which missed. The worst are its only two of transition metals: Ti(NMe2)4 with NH3 is ten million times too slow, for no known reason, and Fe(CO)4 with H2, which changes spin, 20,000 times too fast. Its 20 activation energies are off by 7 kJ/mol (42%), which missed. In that order CCSD(T), which lacks that Ti case, is off by 6%, 16%, elevenfold, eightfold and 21%. Four more cases have no calculated rate. Nearly all the rates are of silanes and germanes, and none is of Mo, W, Ru, Rh or Ir, nor of an exchange between centres, a silylation, an addition to an oxo or a transfer of O.", "In 47 random cases with a rate, most of them small, a separate search from other random starts gave one over ten times higher in 1 (2%), by 300,000 times, and over ten times lower in 2.", "DFT refines only the potential's lowest saddle for a stage, unless that fails. "], "molecules": {"OsO4": {"spin": "singlet", "charges_e": ["Os +0.97"], "dipole_D": 0.0, "symmetry_number": 12}, "BCl3": {"spin": "singlet", "reacting_bonds": ["B–Cl 1.74 Å, order 1.33"], "charges_e": ["B +0.16"], "dipole_D": 0.0, "symmetry_number": 6}, "OsO3(BCl2O)Cl": {"spin": "singlet", "reacting_bonds": ["Os–Cl 2.31 Å, order 0.95", "B–O 1.34 Å, order 1.33"], "charges_e": ["Os +0.92", "B +0.19"], "dipole_D": 1.53, "symmetry_number": 1}}, "the_parted_bond_in_the_product": "B–Cl 3.26 Å, order 0.00", "reaction_enthalpy_at_298_K_kJ_mol": {"ωB97M-V": 27.1, "PW6B95-D3(BJ)": 22.3, "PBE0-D3(BJ)": 25.4, "r²SCAN-D4": 18.4, "CCSD(T)": 22.1, "range": "8.7 kJ/mol, 38% of their mean size", "signs": "agree"}, "of_which_zero_point_kJ_mol": 5.4, "reaction_entropy_at_298_K_J_mol_K": -139.8, "ωB97M-V_reaction_free_energy_at_1_bar_kJ_mol": {"100 °C": 80.3, "200 °C": 95.6, "300 °C": 110.9, "400 °C": 126.1}, "paths": [{"whole_spin": "singlet", "tries": 192, "path": "The lowest found, which DFT didn't confirm whole, so it has no rate. A lower one may exist.", "stages": [{"saddle_between": "the reactants' complex and an intermediate with both the old and the new bonds, by descents in DFT", "imaginary_mode_cm-1": "123i", "enthalpy_over_the_free_reactants_at_298_K_kJ_mol": {"ωB97M-V": 24.7, "PW6B95-D3(BJ)": 27.0, "PBE0-D3(BJ)": 24.9, "r²SCAN-D4": 22.5, "CCSD(T)": 23.8, "range": "4.5 kJ/mol, 18% of their mean size", "signs": "agree"}, "of_which_zero_point_kJ_mol": 1.0, "entropy_at_298_K_J_mol_K": -147.2, "parting": ["B–Cl 1.83 Å, order 1.08"], "forming": ["Os–Cl 3.09 Å, order 0.19", "B–O 1.71 Å, order 0.56"], "charge_on_the_first_reactants_atoms_e": 0.25, "structure_Å": "Os 0.00 0.00 0.00; O 0.54 1.53 -0.41; O 1.32 -1.03 -0.02; O -0.71 0.14 1.58; O -1.12 -0.47 -1.14; Cl -1.43 -1.04 3.96; B -1.76 -1.06 2.21; Cl -1.15 -2.54 1.32; Cl -3.37 -0.50 1.67"}, {"no_saddle_in_DFT": "The potential has one between an intermediate with both the old and the new bonds and the product. DFT converged no saddle from it.", "electronic_energy_of_the_potentials_saddle_over_the_free_reactants_kJ_mol": {"ωB97M-V": 51.1, "PW6B95-D3(BJ)": 41.1, "PBE0-D3(BJ)": 42.1, "r²SCAN-D4": 27.2, "range": "23.9 kJ/mol, 59% of their mean size", "signs": "agree"}}], "lowest_complexes_found": [{"what": "an intermediate with both the old and the new bonds", "enthalpy_over_the_free_reactants_at_298_K_kJ_mol": {"ωB97M-V": 30.2, "PW6B95-D3(BJ)": 29.3, "PBE0-D3(BJ)": 26.3, "r²SCAN-D4": 24.2, "range": "6.0 kJ/mol, 22% of their mean size", "signs": "agree"}, "entropy_at_298_K_J_mol_K": -147.0, "parting": ["B–Cl 1.91 Å, order 0.91"], "forming": ["Os–Cl 2.72 Å, order 0.34", "B–O 1.55 Å, order 0.74"], "charge_on_the_first_reactants_atoms_e": 0.24}]}], "run_times": ["search over shapes, conformers and spins, with the learned potential OrbMol-v2, 3 runs (4 to 9 atoms): 11 to 56 s each on 4 vCPUs (AMD EPYC).", "ωB97X-D3(BJ) relaxations and vibrations, and single points in four functionals, in PySCF, 2 runs (5 atoms): 267 to 1,652 s each on 8 vCPUs (AMD EPYC, Intel Xeon).", "ωB97X-D3(BJ) relaxations and vibrations, and single points in four functionals, in PySCF (4 atoms): 66 s on 4 vCPUs (AMD EPYC).", "ωB97X-D3(BJ) relaxations and vibrations, and single points in four functionals, in PySCF, 3 runs (9 atoms): 619 to 917 s each on 16 vCPUs (AMD EPYC, Intel Xeon).", "search for a reaction's path, with the learned potential OrbMol-v2, 2 runs (9 atoms): 184 to 252 s each on 16 vCPUs (AMD EPYC, Intel Xeon).", "ωB97X-D3(BJ) saddle search and vibrations, and single points in four functionals, in PySCF, 2 runs (9 atoms): 1,920 to 3,304 s each on 16 vCPUs (Intel Xeon).", "ωB97X-D3(BJ) relaxation of a complex, its vibrations, and single points in four functionals, in PySCF (9 atoms): 721 s on 16 vCPUs (AMD EPYC).", "CCSD(T) in a triple-zeta basis, and MP2 in that and a quadruple-zeta one, in PySCF, 2 runs (9 atoms): 2,860 to 3,010 s each on 16 vCPUs (AMD EPYC).", "CCSD(T) in a triple-zeta basis, and MP2 in that and a quadruple-zeta one, in PySCF (5 atoms): 226 s on 8 vCPUs (Intel Xeon).", "CCSD(T) in a triple-zeta basis, and MP2 in that and a quadruple-zeta one, in PySCF (4 atoms): 63 s on 4 vCPUs (AMD EPYC)."]}